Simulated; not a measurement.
{"series": "Ordered monolayers: R = pentafluorophenyl; bare monoclinic ZrO₂(-111); 2.25 molecules per nm²", "what_changes": "the head", "about": "These values are gathered from the members' own records, and the series may have further members that aren't given here. A pair of members is compared in the methods that have both. The methods disagree on it if two put it in opposite orders, each by more than any stated margin, and it's otherwise too close to tell if one is within that margin. Signs are counted likewise. A percentage is null where the mean size is within the margin. Agreement between methods doesn't show that they're right.", "quantities": [{"quantity": "the energy of the equation, per molecule, in eV", "methods_and_checks": ["Plane-wave PAW DFT in VASP 6.6.1, at 0 K with no vibrations. rev-vdW-DF2 relaxed the structures, and r²SCAN+rVV10, optB88-vdW and BEEF-vdW are single points on those. These calculations missed our marks against measured monolayers, as their changes of work function are off by 69 to 87%, mostly too negative, and their energies are unchecked. A second, harder search of 55 random layers found a packing over 0.1 eV lower for 3 of them, by up to 0.3 eV (16%). It moved their changes of work function, which depend strongly on the packing, by about 0.14 eV (12%) on average, and by up to 1.6 eV."], "members": [{"member": "R–COOH → RCOO* + H*", "rev-vdW-DF2": -2.67, "r²SCAN+rVV10": -3.0, "optB88-vdW": -2.95, "BEEF-vdW": -2.28}, {"member": "R–PO(OH)₂ → RPO₃H* + H*", "note": "Protons moved as it relaxed. In each cell the molecules have given 2 to the face, where by the equation they give 1. The values are of the relaxed structure.", "rev-vdW-DF2": -3.7, "r²SCAN+rVV10": -4.14, "optB88-vdW": -3.92, "BEEF-vdW": -3.12}, {"member": "R–SH → RS* + H*", "rev-vdW-DF2": -1.97, "r²SCAN+rVV10": -2.31, "optB88-vdW": -2.17, "BEEF-vdW": -1.5}], "agreement": {"margin": 0.1, "all methods": {"on_each_member's_sign": {"agree": 3, "disagree": 0}, "on_each_pair's_order": {"agree": 3, "disagree": 0}}, "r²SCAN+rVV10 against rev-vdW-DF2": {"on_each_member's_sign": {"agree": 3, "disagree": 0}, "on_each_pair's_order": {"agree": 3, "disagree": 0}, "mean_difference": -0.37, "mean_absolute_difference_as_percent_of_the_mean_size": 13.3, "mean_absolute_difference_in_changes_between_members_as_percent_of_their_mean_size": 6.4}, "optB88-vdW against rev-vdW-DF2": {"on_each_member's_sign": {"agree": 3, "disagree": 0}, "on_each_pair's_order": {"agree": 3, "disagree": 0}, "mean_difference": -0.233, "mean_absolute_difference_as_percent_of_the_mean_size": 8.4, "mean_absolute_difference_in_changes_between_members_as_percent_of_their_mean_size": 4.6}, "BEEF-vdW against rev-vdW-DF2": {"on_each_member's_sign": {"agree": 3, "disagree": 0}, "on_each_pair's_order": {"agree": 3, "disagree": 0}, "mean_difference": 0.48, "mean_absolute_difference_as_percent_of_the_mean_size": 17.3, "mean_absolute_difference_in_changes_between_members_as_percent_of_their_mean_size": 11.0}}}, {"quantity": "the change of work function, in eV", "methods_and_checks": ["Plane-wave PAW DFT in VASP 6.6.1, at 0 K with no vibrations. rev-vdW-DF2 relaxed the structures, and r²SCAN+rVV10, optB88-vdW and BEEF-vdW are single points on those. These calculations missed our marks against measured monolayers, as their changes of work function are off by 69 to 87%, mostly too negative, and their energies are unchecked. A second, harder search of 55 random layers found a packing over 0.1 eV lower for 3 of them, by up to 0.3 eV (16%). It moved their changes of work function, which depend strongly on the packing, by about 0.14 eV (12%) on average, and by up to 1.6 eV."], "members": [{"member": "R–COOH → RCOO* + H*", "rev-vdW-DF2": -0.38, "r²SCAN+rVV10": -0.38, "optB88-vdW": -0.37, "BEEF-vdW": -0.29}, {"member": "R–PO(OH)₂ → RPO₃H* + H*", "note": "Protons moved as it relaxed. In each cell the molecules have given 2 to the face, where by the equation they give 1. The values are of the relaxed structure.", "rev-vdW-DF2": 0.14, "r²SCAN+rVV10": 0.18, "optB88-vdW": 0.16, "BEEF-vdW": 0.28}, {"member": "R–SH → RS* + H*", "rev-vdW-DF2": 0.24, "r²SCAN+rVV10": 0.27, "optB88-vdW": 0.26, "BEEF-vdW": 0.34}], "agreement": {"margin": 0.3, "all methods": {"on_each_member's_sign": {"agree": 0, "disagree": 0, "too_close_to_tell": 3}, "on_each_pair's_order": {"agree": 2, "disagree": 0, "too_close_to_tell": 1}}, "r²SCAN+rVV10 against rev-vdW-DF2": {"on_each_member's_sign": {"agree": 1, "disagree": 0, "too_close_to_tell": 2}, "on_each_pair's_order": {"agree": 2, "disagree": 0, "too_close_to_tell": 1}, "mean_difference": 0.0233, "mean_absolute_difference_as_percent_of_the_mean_size": null, "mean_absolute_difference_in_changes_between_members_as_percent_of_their_mean_size": 6.5}, "optB88-vdW against rev-vdW-DF2": {"on_each_member's_sign": {"agree": 1, "disagree": 0, "too_close_to_tell": 2}, "on_each_pair's_order": {"agree": 2, "disagree": 0, "too_close_to_tell": 1}, "mean_difference": 0.0167, "mean_absolute_difference_as_percent_of_the_mean_size": null, "mean_absolute_difference_in_changes_between_members_as_percent_of_their_mean_size": 1.6}, "BEEF-vdW against rev-vdW-DF2": {"on_each_member's_sign": {"agree": 0, "disagree": 0, "too_close_to_tell": 3}, "on_each_pair's_order": {"agree": 2, "disagree": 0, "too_close_to_tell": 1}, "mean_difference": 0.11, "mean_absolute_difference_as_percent_of_the_mean_size": null, "mean_absolute_difference_in_changes_between_members_as_percent_of_their_mean_size": 8.1}}}]}